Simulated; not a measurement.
{"series": "Paramagnetic defects on a site of O in polar orthorhombic HfO₂, at the charge +1", "what_changes": "what is there (a small v is a vacancy)", "about": "These values are gathered from the members' own records, and the series may have further members that aren't given here. A pair of members is compared in the methods that have both. The methods disagree on it if two put it in opposite orders, each by more than any stated margin, and it's otherwise too close to tell if one is within that margin. Signs are counted likewise. A percentage is null where the mean size is within the margin. Agreement between methods doesn't show that they're right.", "quantities": [{"quantity": "the principal hyperfine coupling of ¹⁷⁷Hf, for the shell and along the axis where it's largest in HSE06, in MHz", "methods_and_checks": ["These are calculated by DFT in VASP, in HSE06, a dielectric-dependent PBE0, r²SCAN and PBEsol, all at HSE06's static structure, with no spin–orbit coupling. Even in the hybrids, a small isotropic part can be off by tens of per cent or more for that reason, as each record's tests on radicals show. Each cell has one k-point. For the same spin density a coupling goes as 1/S. Against measured couplings, HSE06's median error in size was 7% for nuclei other than transition-metal guests' own, which passed our check, and 39% for those, which missed it: d³ and d⁵ ions were too small, and the d⁷ and d⁸ ions of Co, Ni and Cu too large."], "members": [{"member": "C_O, S = 1/2", "note": "on site 2 of O's 2 kinds (4 Hf at a mean 2.18 Å in the crystal); its own record has a further note", "HSE06": 94.4, "DD-PBE0": 94.0, "r²SCAN": 87.0, "PBEsol": 87.8}, {"member": "v_O, S = 1/2", "note": "on site 1 of O's 2 kinds (3 Hf at a mean 2.10 Å in the crystal); its own record has a further note", "HSE06": 222.0, "DD-PBE0": 222.0, "r²SCAN": 226.0, "PBEsol": 222.0}], "agreement": {"margin": 1.0, "all methods": {"on_each_member's_sign": {"agree": 2, "disagree": 0}, "on_each_pair's_order": {"agree": 1, "disagree": 0}}, "DD-PBE0 against HSE06": {"on_each_member's_sign": {"agree": 2, "disagree": 0}, "on_each_pair's_order": {"agree": 1, "disagree": 0}, "mean_difference": -0.2, "mean_absolute_difference_as_percent_of_the_mean_size": 0.1, "mean_absolute_difference_in_changes_between_members_as_percent_of_their_mean_size": 0.3}, "r²SCAN against HSE06": {"on_each_member's_sign": {"agree": 2, "disagree": 0}, "on_each_pair's_order": {"agree": 1, "disagree": 0}, "mean_difference": -1.7, "mean_absolute_difference_as_percent_of_the_mean_size": 3.6, "mean_absolute_difference_in_changes_between_members_as_percent_of_their_mean_size": 8.9}, "PBEsol against HSE06": {"on_each_member's_sign": {"agree": 2, "disagree": 0}, "on_each_pair's_order": {"agree": 1, "disagree": 0}, "mean_difference": -3.3, "mean_absolute_difference_as_percent_of_the_mean_size": 2.1, "mean_absolute_difference_in_changes_between_members_as_percent_of_their_mean_size": 5.2}}}, {"quantity": "the principal hyperfine coupling of ¹⁷O, for the shell and along the axis where it's largest in HSE06, in MHz", "methods_and_checks": ["These are calculated by DFT in VASP, in HSE06, a dielectric-dependent PBE0, r²SCAN and PBEsol, all at HSE06's static structure, with no spin–orbit coupling. Even in the hybrids, a small isotropic part can be off by tens of per cent or more for that reason, as each record's tests on radicals show. Each cell has one k-point. For the same spin density a coupling goes as 1/S. Against measured couplings, HSE06's median error in size was 7% for nuclei other than transition-metal guests' own, which passed our check, and 39% for those, which missed it: d³ and d⁵ ions were too small, and the d⁷ and d⁸ ions of Co, Ni and Cu too large."], "members": [{"member": "C_O, S = 1/2", "note": "on site 2 of O's 2 kinds (4 Hf at a mean 2.18 Å in the crystal); its own record has a further note", "HSE06": -48.3, "DD-PBE0": -47.4, "r²SCAN": -55.9, "PBEsol": -40.9}, {"member": "v_O, S = 1/2", "note": "on site 1 of O's 2 kinds (3 Hf at a mean 2.10 Å in the crystal); its own record has a further note", "HSE06": -21.5, "DD-PBE0": -21.4, "r²SCAN": -24.5, "PBEsol": -18.9}], "agreement": {"margin": 1.0, "all methods": {"on_each_member's_sign": {"agree": 2, "disagree": 0}, "on_each_pair's_order": {"agree": 1, "disagree": 0}}, "DD-PBE0 against HSE06": {"on_each_member's_sign": {"agree": 2, "disagree": 0}, "on_each_pair's_order": {"agree": 1, "disagree": 0}, "mean_difference": 0.5, "mean_absolute_difference_as_percent_of_the_mean_size": 1.4, "mean_absolute_difference_in_changes_between_members_as_percent_of_their_mean_size": 3.0}, "r²SCAN against HSE06": {"on_each_member's_sign": {"agree": 2, "disagree": 0}, "on_each_pair's_order": {"agree": 1, "disagree": 0}, "mean_difference": -5.3, "mean_absolute_difference_as_percent_of_the_mean_size": 15.2, "mean_absolute_difference_in_changes_between_members_as_percent_of_their_mean_size": 17.2}, "PBEsol against HSE06": {"on_each_member's_sign": {"agree": 2, "disagree": 0}, "on_each_pair's_order": {"agree": 1, "disagree": 0}, "mean_difference": 5.0, "mean_absolute_difference_as_percent_of_the_mean_size": 14.3, "mean_absolute_difference_in_changes_between_members_as_percent_of_their_mean_size": 17.9}}}]}